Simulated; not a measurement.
{"film": "amorphous In–Si–Zn oxide (In:Si:Zn = 3:1:2)", "defect": "an oxygen vacancy", "series": "Oxygen vacancies in amorphous In–Si–Zn oxide (In:Si:Zn = 3:1:2), from site to site", "method": "Plane-wave PAW DFT in our DFT code, at the one k-point (¼, ¼, ¼) and at the film's own fixed lattice. r²SCAN found the structures, with the middle of a smooth cutoff at 330 eV in the searches and then at 540 eV. HSE06, DD-PBE0 and HISS are single points at those structures, at 510 eV. DD-PBE0 has 1/ε∞ = 0.282 of exact exchange, by the film's calculated ε∞, and HISS is a double range-separated hybrid. An even number of electrons was relaxed without spin, and then tested for a lower magnetic state in r²SCAN, but in the hybrids only at saddles with a narrow gap. \"HSE06, relaxed\" is no single point, but has each structure converged again in HSE06. At each charge DFT relaxed starting structures about the site, and for a full shell that stayed there a learned potential proposed more. The lowest form at the site was taken, which needn't be the lowest in the cell. Where hops were searched, it then settled, step by step, into any lower minimum that it reaches with its electrons kept, either over less than 0.2 eV or, if that minimum is no hop away, by a way no higher than its lowest hop. Values are for the settled form unless they say otherwise. A vacancy lies at that O site of the perfect film which is left over when all O are matched to those by the least movement, so it can move while trapped electrons stay on some of the same metals. An ionised one often settles at another site, and its main level then includes that move. Annealing, which wasn't done, would let an ionised one find lower sites and the glass close up further about it, and so raise its levels. Where no other start held two electrons, some moved metals or an O by 1 to 3 Å to make room for them, and how fast such a form arises is unknown. A hop moves an O or H by over 1.5 Å to another site, or changes what an H is bonded to. It keeps any trapped electrons at every minimum and saddle on its way, and in r²SCAN has a barrier back of at least 0.15 eV. Its barrier is r²SCAN's highest saddle over the start, with no zero-point energy or correction for images. Where it has several, those within 0.1 eV of that one were tested too, and some lower ones, as where its prefactor is large. Its rate adds the waiting time over any of them that lengthens the wait by a quarter or more in some method. An untested one may still be the slowest. A rate is along that one way, and counts no time in any minimum but the start. A hop's end may fall further. A single hop may be undone, so these aren't the activation energies of diffusion. Climbing-image nudged elastic bands (NEBs) ran towards the likeliest neighbouring minima. A saddle was sought at each hump, and any that converged was relaxed down both sides, until saddles, or NEBs with no hump, joined the two ends, or a few rounds had run. The lowest hops found are given, with each sort of end in turn. Rates are from harmonic transition-state theory with quantum modes and no thermal expansion, times Skodje and Truhlar's tunnelling factor for a parabolic barrier. A prefactor is one saddle's rate divided by exp(−barrier/kT), so it includes the zero-point energy, which the barrier leaves out. Every method's rate has r²SCAN's prefactor, in which any other mode within 15 cm⁻¹ of zero counts as 15. The modes are the whole cell's, at the lower cutoff. Structures and charges are r²SCAN's. A metal counts as bonded to O and to H within 2.65 and 2.45 Å for In, 2.15 and 1.95 Å for Si and 2.5 and 2.25 Å for Zn. A bond to O is broken or made if it passes that by 0.15 Å on both sides. Coordinates are in Å from the O, the vacant site, the H or the middle of two H.", "film's_making": "The film is modelled by 6 cubic and periodic cells of 145 atoms, with no surface and no hydrogen of their own. They're fully oxidised (In at +3, Si at +4, Zn at +2), so no cation dopes them, and they have no carriers. A learned potential cooled each from a melt, at 30 K/ps from 1,900 to 700 K, at no pressure. Its cations began mixed at random, and cells so small can't show whether they would separate. r²SCAN relaxed the cells to zero pressure, though a cube keeps a shear stress, mostly of 1 to 2 GPa, and aged them: it put a vacancy (neutral, and +2) or a proton at each O, or a hydride beside each metal atom, relaxed, undid that and relaxed again, and kept forms that were over 0.04 eV lower with no O–O or metal–metal bond. A wider search can still find lower ones. A sputtered or ALD film isn't made so, and its structure may differ.", "known_errors": "A random sample of defects was repeated, across some tens of amorphous oxides of In or Sn with various other cations. At the same structures, 55 r²SCAN barriers differed in VASP by 0.04 eV (root mean square; 5% of their mean). Against the RPA at the same structures, 227 barriers differed by 14% of their mean in r²SCAN, 8% in HSE06, 7% in DD-PBE0 and 18% in HISS (root mean squares). On average r²SCAN's were 7% lower, and HISS's 7% higher. The following tests are of the same methods in amorphous In–Ga–Zn oxides, and not in this film. At 34 sites r²SCAN's search was repeated with twice the effort and another seed. Of their 50 lowest barriers, 37 stayed within 0.05 eV. The rest moved by a median of 24%, and three several-fold, mostly as the defect began in another form. At the full cutoff and with opposite finite differences, 12 hops' r²SCAN prefactors moved by 0.08 of a decade (root mean square; 20%), but the harmonic approximation itself wasn't tested. Converged again in cells eight times as large, in r²SCAN at the lower cutoff, 61 barriers moved by 0.10 eV (root mean square; 12% of their mean), and most where the defect rearranges the film widely. Nine more had saddles whose filled level lay over r²SCAN's conduction edge or within 0.3 eV of it, and at least four of those ionised. Even with their electrons kept at the defect, the nine fell by 25% on average (17% in HSE06 at those structures), and two by over 75%. ", "lab_check": "Nothing that this method gives for defects in this film has been checked against measurements. Against six measured amorphous oxides with Sn or Mg, HSE06's gaps were on average 31% too narrow, and HISS's and DD-PBE0's 12 and 15% off (root mean squares). What follows is of the same method in oxides of In, Ga and Zn alone. We found no measured barrier or rate that is known to be this defect's, so these values are unchecked. Models of films' anneals and transistors' drift that were built on like calculations have missed their tests against measurements.", "cell": {"atoms": "In30 Si10 Zn20 O85", "side_Å": 12.24, "film's_density_g/cm³": 5.81}, "site": "cell 3, site 84 (In2Zn), an O that was chosen at random, apart from its cell's others", "charges": [{"charge": "+2", "start": {"vacant_O_site_in_the_perfect_film": {"its_metals_(and_how_many_O_each_has)": "Zn at 1.93 Å (5 O), In at 2.09 Å (6 O), In at 2.21 Å (5 O)", "Bader_charge_e": -1.3, "electron's_potential_energy_over_the_mean_at_O_eV": 0.85}}, "search": "10 relaxations at neighbouring places, 15 NEBs and 16 saddles", "hops": [{"hop": "the vacancy moves", "saddles_on_the_way": 2, "film's_change": {"furthest_move": "O by 3.02 Å", "move_over_0.5_Å": "3 O, 3 Zn and 1 In", "bonds_broken": "2 In–O and 4 Zn–O", "bonds_made": "2 In–O and 3 Zn–O"}, "saddle": {"its_unstable_mode_moves_most": "O", "moving_O's_metals": "Zn at 1.87 Å (4 O), Zn at 1.90 Å (4 O), In at 2.08 Å (6 O)", "atoms_within_3.5_Å_of_the_moving_O_xyz": "O 0.00 0.00 0.00; Zn 0.95 1.07 -1.21; Zn -0.81 -1.47 -0.90; In 0.01 -0.52 2.01; O -0.39 -2.54 0.70; O 0.76 2.55 0.22; O -2.22 -0.63 1.81; O -2.32 -0.56 -1.72; O 0.57 0.22 -2.96; O -0.02 1.58 2.60; Zn 1.83 1.71 1.86; In -3.11 0.33 0.08; O 2.18 -0.19 2.32; In -1.05 2.94 1.37; O 0.26 -2.79 -2.07", "imaginary_wavenumber_cm⁻¹": 103}, "end": {"metals_about_the_emptied_site": "In2Zn2"}, "end_over_the_start_eV": {"r²SCAN": -0.49, "HSE06": -0.41, "DD-PBE0": -0.4, "HISS": -0.38, "HSE06, relaxed": -0.4}, "barrier_eV": {"r²SCAN": 0.32, "HSE06": 0.26, "DD-PBE0": 0.24, "HISS": 0.17, "HSE06, relaxed": 0.26}, "barrier's_range_across_methods": {"eV": 0.15, "percent_of_their_mean": 60}, "zero-point_change_eV": 0.02, "rates": {"100 °C": {"prefactor_THz": 0.52, "log10_of_the_rate_per_second": {"r²SCAN": 7.4, "HSE06": 8.2, "DD-PBE0": 8.4, "HISS": 9.4, "HSE06, relaxed": 8.2}, "range_in_decades": 2.0}, "250 °C": {"prefactor_THz": 0.56, "log10_of_the_rate_per_second": {"r²SCAN": 8.7, "HSE06": 9.2, "DD-PBE0": 9.4, "HISS": 10.1, "HSE06, relaxed": 9.2}, "range_in_decades": 1.5}, "400 °C": {"prefactor_THz": 0.58, "log10_of_the_rate_per_second": {"r²SCAN": 9.4, "HSE06": 9.8, "DD-PBE0": 9.9, "HISS": 10.5, "HSE06, relaxed": 9.8}, "range_in_decades": 1.1}}}, {"hop": "the vacancy moves", "saddles_on_the_way": 2, "film's_change": {"furthest_move": "O by 2.46 Å", "move_over_0.5_Å": "7 O, 2 Zn and 4 In", "bonds_broken": "3 In–O and 5 Zn–O", "bonds_made": "5 In–O and 3 Zn–O"}, "saddle": {"its_unstable_mode_moves_most": "O", "moving_O's_metals": "Zn at 1.80 Å (3 O), Zn at 2.00 Å (5 O), In at 2.04 Å (6 O)", "atoms_within_3.5_Å_of_the_moving_O_xyz": "O 0.00 0.00 0.00; Zn 1.14 1.23 -0.65; Zn -0.56 0.96 1.66; In -0.89 -1.48 -1.08; O 0.18 -0.59 2.51; Zn 2.01 -0.88 1.80; O -0.13 1.69 -2.32; O 1.05 2.29 1.63; O -2.52 -0.35 1.84; O 1.17 -2.08 -2.14; O -1.15 -3.00 0.64; O -1.67 -0.39 -2.81; In -2.06 2.08 -1.61", "imaginary_wavenumber_cm⁻¹": 83}, "end": {"metals_about_the_emptied_site": "In2Zn2"}, "end_over_the_start_eV": {"r²SCAN": 0.04, "HSE06": 0.14, "DD-PBE0": 0.16, "HISS": 0.25}, "barrier_eV": {"r²SCAN": 0.64, "HSE06": 0.67, "DD-PBE0": 0.7, "HISS": 0.81, "HSE06, relaxed": 0.66}, "barrier's_range_across_methods": {"eV": 0.17, "percent_of_their_mean": 24}, "zero-point_change_eV": -0.04, "rates": {"100 °C": {"prefactor_THz": 300.0, "log10_of_the_rate_per_second": {"r²SCAN": 5.9, "HSE06": 5.4, "DD-PBE0": 5.0, "HISS": 3.6, "HSE06, relaxed": 5.6}, "range_in_decades": 2.3}, "250 °C": {"prefactor_THz": 280.0, "log10_of_the_rate_per_second": {"r²SCAN": 8.3, "HSE06": 7.9, "DD-PBE0": 7.7, "HISS": 6.7, "HSE06, relaxed": 8.1}, "range_in_decades": 1.6}, "400 °C": {"prefactor_THz": 270.0, "log10_of_the_rate_per_second": {"r²SCAN": 9.7, "HSE06": 9.4, "DD-PBE0": 9.2, "HISS": 8.4, "HSE06, relaxed": 9.5}, "range_in_decades": 1.3}}, "notes": ["At the end, relaxing in HSE06 led to another structure, with a move of 0.7 Å, so that has no value."]}, {"hop": "the vacancy moves", "saddles_on_the_way": 1, "film's_change": {"furthest_move": "O by 2.92 Å", "move_over_0.5_Å": "4 O and 2 Zn", "bonds_broken": "2 In–O and 5 Zn–O", "bonds_made": "1 In–O and 4 Zn–O"}, "saddle": {"its_unstable_mode_moves_most": "O", "moving_O's_metals": "Zn at 1.89 Å (4 O), Zn at 1.95 Å (4 O), In at 2.49 Å (6 O)", "atoms_within_3.5_Å_of_the_moving_O_xyz": "O 0.00 0.00 0.00; Zn 0.06 1.86 0.35; Zn -1.86 -0.15 0.55; In 0.06 -2.22 1.11; Zn -1.09 -0.88 -2.08; O -1.06 -2.20 -0.76; O -1.56 -1.31 2.14; O 0.44 2.34 -1.79; O -2.14 1.59 1.58; Zn 2.84 1.00 1.18; Zn 0.70 -2.69 -1.77; O 2.05 2.55 0.52; O 1.60 -3.06 -0.09", "imaginary_wavenumber_cm⁻¹": 132}, "end": {"metals_about_the_emptied_site": "In4"}, "end_over_the_start_eV": {"r²SCAN": -0.41, "HSE06": -0.42, "DD-PBE0": -0.41, "HISS": -0.41, "HSE06, relaxed": -0.41}, "barrier_eV": {"r²SCAN": 0.79, "HSE06": 0.79, "DD-PBE0": 0.8, "HISS": 0.78, "HSE06, relaxed": 0.77}, "barrier's_range_across_methods": {"eV": 0.03, "percent_of_their_mean": 4}, "zero-point_change_eV": 0.01, "rates": {"100 °C": {"prefactor_THz": 1.8, "log10_of_the_rate_per_second": {"r²SCAN": 1.6, "HSE06": 1.6, "DD-PBE0": 1.5, "HISS": 1.7, "HSE06, relaxed": 1.9}, "range_in_decades": 0.4}, "250 °C": {"prefactor_THz": 1.9, "log10_of_the_rate_per_second": {"r²SCAN": 4.7, "HSE06": 4.7, "DD-PBE0": 4.6, "HISS": 4.8, "HSE06, relaxed": 4.9}, "range_in_decades": 0.3}, "400 °C": {"prefactor_THz": 1.9, "log10_of_the_rate_per_second": {"r²SCAN": 6.4, "HSE06": 6.4, "DD-PBE0": 6.3, "HISS": 6.5, "HSE06, relaxed": 6.5}, "range_in_decades": 0.2}}}]}, {"charge": "0", "start": {"vacant_O_site_in_the_perfect_film": {"its_metals_(and_how_many_O_each_has)": "Zn at 1.93 Å (5 O), In at 2.09 Å (6 O), In at 2.21 Å (5 O)", "Bader_charge_e": -1.3, "electron's_potential_energy_over_the_mean_at_O_eV": 0.85}, "trapped_electrons": {"of_the_highest_filled_level": "In with 4 O has 22% (and gains 0.73 e), Zn with 3 O has 17% (and gains 0.36 e)", "closest_of_those_metals": "In–Zn at 2.82 Å, against 3.80 in the perfect film"}}, "search": "11 relaxations at neighbouring places, 12 NEBs and 15 saddles", "ionising": "It can give electrons to the conduction band. In r²SCAN the lowest such way found has its top 0.06 eV over the start. That is only an upper bound, and has no rate, since the band lies well over its true edge at this k-point.", "hops": "None with a converged saddle and its electrons trapped all the way was found within about 3.5 eV, which doesn't show that there is none.", "notes": ["The search went on past any minimum in which its electrons stayed on the same two metals, or in the same lone pair of a Sn, Sb or Ge, and counted that as its own site."]}], "note_on_the_runs": "A run of rough relaxations has up to four, with the time of all and the steps of the longest.", "run_times": ["rough r²SCAN relaxations of a search, in our DFT code, 6 runs (144 atoms): 212 to 531 s each on 4 vCPUs (AMD EPYC).", "rough r²SCAN bands, with their saddles and descents, in our DFT code, 27 runs (144 atoms): 204 to 2,800 s each on 4 vCPUs (AMD EPYC, Intel Xeon).", "r²SCAN saddle search and single point, in our DFT code, 4 runs (144 atoms): 204 to 272 s each on 8 vCPUs (AMD EPYC, Intel Xeon).", "single points in HSE06, DD-PBE0, HISS, with the search for lower states, in our DFT code, 6 runs (144 atoms): 37 to 54 s each on one H100.", "HSE06 saddle search and single point, in our DFT code, 3 runs (144 atoms): 28 to 35 s each on one H100.", "r²SCAN relaxation and single point, in our DFT code, 3 runs (144 atoms): 180 to 222 s each on 8 vCPUs (AMD EPYC, Intel Xeon).", "HSE06 relaxation and single point, in our DFT code, 3 runs (144 atoms): 31 to 41 s each on one H100.", "the whole cell's rough r²SCAN force constants, by finite differences, in our DFT code, 4 runs (144 atoms): 126 to 158 s each on one H100."]}